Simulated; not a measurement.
{"film": "amorphous In–Ga–Zn oxide (In:Ga:Zn = 2:1:2)", "defect": "one Cl in place of an O", "series": "Cl atoms in place of O in amorphous In–Ga–Zn oxide (In:Ga:Zn = 2:1:2), from site to site", "method": "Plane-wave PAW DFT in our DFT code, at the one k-point (¼, ¼, ¼) and at the film's own fixed lattice. r²SCAN found the structures, with the middle of a smooth cutoff at 330 eV in the searches and then at 540 eV. HSE06, DD-PBE0 and HISS are single points at those structures, at 510 eV. DD-PBE0 has 1/ε∞ = 0.265 of exact exchange, by the film's calculated ε∞, and HISS is a double range-separated hybrid. An even number of electrons was relaxed without spin, and then tested for a lower magnetic state in r²SCAN, but not in the hybrids. \"HSE06, relaxed\" is no single point, but has each structure converged again in HSE06. At each charge DFT relaxed starting structures about the site. Where a first round of those gave a form of the wanted sort, with an even number of electrons, a learned potential proposed more. The lowest form of that sort was taken, which needn't be the lowest in the cell. Where hops were searched, it then settled, step by step, into any lower minimum that it reaches with its charge kept, either over less than 0.2 eV or, if that minimum is no hop away, by a way no higher than its lowest hop. The film wasn't annealed about it. At +1 it's the ion Cl⁻ at the chosen O's site, or within 2.5 Å of it. At −1, r²SCAN searched for a form that traps two further electrons on metals, of which one lies within 4.2 Å of that site or of the ion. Where there is none, or the level (+1/−1) lies over the conduction edge, it's a shallow donor as far as this search shows, and any such trap is at most metastable. Its starts had the ion at or beside its site, so that form and level are for an ion that has had no time to diffuse away. Parting into a neutral vacancy and a distant ion is often lower, and is estimated apart, where both were calculated. That adds the vacancy's formation energy to that of the added ion that is its cell's lowest in r²SCAN, with no interaction or barrier. Charge 0 wasn't searched, since all three traps of one electron that we tested gave it to the band in a larger cell. A hop moves the defect by over 1.5 Å, or changes which anions are bonded to each other. It keeps its charge all the way, and in r²SCAN has a barrier back of at least 0.15 eV. Ways on which the charge leaves for a band weren't aimed at, and don't count. A move of under 2.5 Å counts only if the ion both loses a metal and gains one. Changing places with an O was hardly searched. A hop may only cross the void that it's in, and leaving that can take several times as much, so the lowest doesn't show how mobile it is. Its hops were aimed at places between the film's atoms. Most leave its own site vacant, though an O may move in. Those by way of a second vacancy, which may be far lower, weren't searched. A hop's barrier is r²SCAN's highest saddle over the start, with no zero-point energy or correction for images. Where it has several, those within 0.1 eV of that one were tested too, and some lower ones, as where its prefactor is large. Its rate adds the waiting time over any of them that lengthens the wait by a quarter or more in some method. An untested one may still be the slowest. A rate is along that one way, and counts no time in any minimum but the start. A hop's end may fall further. A single hop may be undone, so these aren't the activation energies of diffusion. Climbing-image nudged elastic bands (NEBs) ran towards the likeliest neighbouring minima. A saddle was sought at each hump, and any that converged was relaxed down both sides, until saddles, or NEBs with no hump, joined the two ends, or a few rounds had run. The lowest hops found are given, with each sort of end in turn. Rates are from harmonic transition-state theory with quantum modes and no thermal expansion, times Skodje and Truhlar's tunnelling factor for a parabolic barrier. A prefactor is one saddle's rate divided by exp(−barrier/kT), so it includes the zero-point energy, which the barrier leaves out. Every method's rate has r²SCAN's prefactor, in which any other mode within 15 cm⁻¹ of zero counts as 15. The modes are the whole cell's, at the lower cutoff. Structures and charges are r²SCAN's. A way that was still unjoined after a few rounds of NEBs was dropped, unless those put it under every joined hop, in which case more were run. In, Ga and Zn count as bonded to O, F or N within 2.65, 2.35 and 2.5 Å, and to Cl within 0.35 more. Two anions are bonded within 2.1 Å, or 2.3 with Cl. A metal's count of O leaves out an added O₂. Its bond to O is broken or made if it passes that length by 0.15 Å on both sides.", "film's_making": "The film is modelled by 7 cubic, periodic and stoichiometric cells of 161 atoms, with no surface and no hydrogen of their own. A learned potential cooled each from a melt, at 10 K/ps from 1,900 to 700 K, at no pressure. 1 more of this film's cells was dropped for beginning to crystallise. r²SCAN relaxed the cells to zero pressure, though a cube keeps a shear stress of about 1 GPa, and aged them: it put a vacancy (neutral, and +2) or a proton at each O, or a hydride beside each metal atom, relaxed, undid that and relaxed again, and kept any form that was over 0.04 eV lower with no O–O or metal–metal bond. A wider search can still find lower ones. A sputtered or ALD film isn't made so, and its structure may differ.", "known_errors": "At 14 sites of seven such defects in two compositions, r²SCAN's search was repeated with about twice the starts and paths. Two, of F and Cl in an O's place, found lower starts and hadn't ended. Of the others' 14 lowest barriers, eight stayed within 0.05 eV, and six fell, by 3 to 23%, so a lower hop is often missed. Converged again in cells four times as large, in r²SCAN at the lower cutoff, 13 barriers moved by 0.06 eV (root mean square; 4% of their mean), and one of them by about 20%. Another, which moves 26 atoms, didn't converge there. At the same structures, 94 r²SCAN barriers, none of them O₂'s, differed in VASP by 0.05 eV (root mean square; 4% of their mean), and the oxide ion's by 9%. Against the RPA at the same structures, 131 barriers of F, Cl, N₂ and the oxide ion differed by 8% in r²SCAN, 4% in HSE06, 5% in DD-PBE0 and 14% in HISS (root mean squares, over their mean of 1.3 eV). These defects' prefactors weren't tested, and nor was the harmonic approximation.", "lab_check": "We know of no measured barrier or rate that is surely this defect's, so these values are unchecked.", "cell": {"atoms": "In28 Ga14 Zn28 O91", "side_Å": 12.71, "film's_density_g/cm³": 6.03}, "site": "cell 2, site 93 (In2GaZn), an O that was chosen at random, apart from its cell's others", "charges": [{"charge": "+1", "start": {"it_is": "a chloride ion", "its_anions": [{"atom": "Cl", "its_metals_(and_how_many_O_each_has)": "Zn at 2.27 Å (3 O), In at 2.62 Å (5 O), In at 2.69 Å (5 O)", "Bader_charge_e": -0.66}]}, "search": "54 relaxations at neighbouring places, 39 NEBs and 26 saddles, some of which may be the same", "hops": [{"hop": "Cl moves to another place", "its_move_Å": 3.26, "its_metals": {"kept": "none", "lost": "In2Zn", "gained": "InZn"}, "from_its_site_at_the_start_and_the_end_Å": [0.4, 3.6], "an_O_ends_within_1_Å_of_where_it_was": false, "saddles_on_the_way": 1, "film's_change": {"furthest_move": "Cl by 3.26 Å", "move_over_0.5_Å": "1 Cl and 3 O", "bonds_broken": "1 In–O and 1 Zn–O", "bonds_made": "2 In–O"}, "saddle": {"its_unstable_mode_moves_most": "O", "its_anions": [{"atom": "Cl", "its_metals_(and_how_many_O_each_has)": "Zn at 2.28 Å (4 O), In at 2.62 Å (5 O)", "Bader_charge_e": -0.65}], "moving_O's_metals": "Zn at 1.89 Å (4 O), Zn at 1.96 Å (4 O), In at 2.08 Å (6 O)", "atoms_within_3.5_Å_of_the_moving_O_xyz": "O 0.00 0.00 0.00; Zn 0.12 -1.86 -0.34; Zn -1.84 0.66 -0.09; In 1.97 0.63 0.28; O -1.04 2.10 -1.19; O 2.13 -1.67 -0.64; In 0.40 1.38 -2.66; O 0.28 -2.72 1.38; O 1.72 2.19 -1.33; O -2.83 -0.79 -0.97; O 2.40 -0.72 1.88; In 0.58 -1.23 2.90; Cl -0.64 1.08 3.03; In 0.28 3.30 -0.11; O 1.77 2.52 1.33; O -0.99 -2.93 -1.46", "imaginary_wavenumber_cm⁻¹": 85}, "end": {"it_is": "a chloride ion", "its_anions": [{"atom": "Cl", "its_metals_(and_how_many_O_each_has)": "Zn at 2.36 Å (4 O), In at 2.56 Å (5 O)", "Bader_charge_e": -0.66}]}, "end_over_the_start_eV": {"r²SCAN": 0.49, "HSE06": 0.37, "DD-PBE0": 0.35, "HISS": 0.17, "HSE06, relaxed": 0.38}, "barrier_eV": {"r²SCAN": 0.67, "HSE06": 0.58, "DD-PBE0": 0.56, "HISS": 0.39, "HSE06, relaxed": 0.59}, "barrier's_range_across_methods": {"eV": 0.29, "percent_of_their_mean": 51}, "zero-point_change_eV": 0.07, "rates": {"100 °C": {"prefactor_THz": 0.12, "log10_of_the_rate_per_second": {"r²SCAN": 2.0, "HSE06": 3.2, "DD-PBE0": 3.5, "HISS": 5.8, "HSE06, relaxed": 3.1}, "range_in_decades": 3.9}, "250 °C": {"prefactor_THz": 0.16, "log10_of_the_rate_per_second": {"r²SCAN": 4.7, "HSE06": 5.6, "DD-PBE0": 5.8, "HISS": 7.5, "HSE06, relaxed": 5.6}, "range_in_decades": 2.8}, "400 °C": {"prefactor_THz": 0.19, "log10_of_the_rate_per_second": {"r²SCAN": 6.2, "HSE06": 6.9, "DD-PBE0": 7.1, "HISS": 8.4, "HSE06, relaxed": 6.9}, "range_in_decades": 2.1}}}], "barriers_of_the_other_hops_that_were_found,_in_r²SCAN_at_the_lower_cutoff_eV": [0.75, 2.91, 3.28, 3.9], "notes": ["While its hops were searched, it settled 0.10 eV under the first search's lowest form, in r²SCAN, and they start from there."]}], "note_on_the_runs": "A run of rough relaxations has up to four, with the time of all and the steps of the longest.", "run_times": ["rough r²SCAN relaxations of a search, in our DFT code, 15 runs (161 atoms): 304 to 3,111 s each on 4 vCPUs (AMD EPYC, AMD EPYC 9755, Intel Xeon).", "rough r²SCAN bands, with their saddles and descents, in our DFT code, 39 runs (161 atoms): 160 to 3,328 s each on 4 vCPUs (AMD EPYC, AMD EPYC 9755, Intel Xeon).", "r²SCAN saddle search and single point, in our DFT code (161 atoms): 261 s on 8 vCPUs (AMD EPYC 9755).", "single points in HSE06, DD-PBE0, HISS, with the search for lower states, in our DFT code, 2 runs (161 atoms): 47 to 63 s each on one H100.", "HSE06 saddle search and single point, in our DFT code (161 atoms): 28 s on one H100.", "r²SCAN relaxation and single point, in our DFT code (161 atoms): 145 s on 8 vCPUs (AMD EPYC).", "HSE06 relaxation and single point, in our DFT code (161 atoms): 25 s on one H100.", "the whole cell's rough r²SCAN force constants, by finite differences, in our DFT code, 2 runs (161 atoms): 152 to 156 s each on one H100."]}